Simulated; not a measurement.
{"material": "R-3m Bi₃Se₄(0001) on Pnma GeS(100)", "family": "metals on semiconductors and insulators", "design": {"substrate": "GeS", "film": "Bi3Se4", "fit": 1}, "method": "One abrupt interface between two stoichiometric slabs in vacuum, at 0 K, with the film strained to the substrate. Indices are on the axes of each space group's standard setting. Each crystal was relaxed beforehand in r²SCAN+rVV10 in VASP. The learned potential PET-MAD ranked its faces and endings, and with D3 chose the arrangement, and but for magnetic metals and some other magnets set the film's thinning and inner displacements and each slab's far face, which DFT holds as they are. r²SCAN+rVV10 in our DFT code (PAW, 480 eV, dipole correction) relaxed up to 6 Å on each side of the interface, and the same atoms of each slab alone, for up to three pairs of endings. The values are those of the pair with the highest work of separation less the cost of its two cuts, which is the potential's less what the bare slabs gain in DFT. Band edges are those of the unstrained bulk crystals in HSE06, plus any spin–orbit shift from r²SCAN in VASP, lined up by the atoms' potentials in each slab's middle, and followed to the interface along any field there.", "check_against_measurements": {"summary": "The barriers were compared with published measurements on 249 pairs, whatever face was measured and with a pair's two barriers related by its measured gap, and were 0.45 eV off for electrons and 0.53 for holes (root mean square), with the largest misses on wide gaps. Their differences between two substrates under one metal beat predicting none, though for electrons only narrowly without the gaps of over 5 eV, but those between two metals on one substrate didn't: they were 0.44 eV off against 0.38, though 70% of those measured at 0.2 eV or more had the right sign. The works were compared with those of 62 pairs, mostly from liquid drops on ceramics or glass and then raised by 28% (the median by which the solid metals' calculated surface energies exceed their liquids' measured surface tensions), and were 0.76 J/m² too high on average, most of all on nitrides, SiC and diamond, and their differences were worse than predicting none (1.04 against 0.54 J/m²). The dipole is unchecked. Where two metals' barriers were calculated to differ by 0.65 eV or more, the measured difference was typically a third of that, so a ranking of metals is the calculation's, and may not hold in real contacts. The 25 electron barriers that were calculated at 0.6 eV or less, with 1.5 eV or more for holes, were 0.5 eV too low on average. About a fifth of the library was added after this comparison: most of its magnets, ordered alloys and semimetals, every crystal of over 24 atoms, and those with Pr, Nd or a noble gas. Eleven electron barriers with those metals, seven of them Cr's, were then 0.77 eV off, or 0.43 without Cr on BN, which was 2.2 eV too low. Three more were stopped unfinished.", "properties": {"electron barrier": {"bar": "missed, with an error in a change of substrate of 0.63 eV, against a bar of 0.40 and 1.31 for predicting no change", "least_change_taken_as_resolved": "0.65 eV"}, "hole barrier": {"bar": "missed, with an error in a change of substrate of 0.80 eV, against a bar of 0.40 and 1.71 for predicting no change", "least_change_taken_as_resolved": "0.8 eV"}}, "failed": {"a barrier's change between two metals on one substrate": "an error of 0.44 eV, against a bar of 0.40 and 0.38 for predicting no change", "work of separation": "an error in a change of 1.04 J/m², against a bar of 0.45 and 0.54 for predicting no change"}}, "known_limit": "Against measurements of liquid metals on crystals with a gap, this method's works of separation did worse than predicting no change. They are those of ideal, clean faces, and can be many times the measured ones, above all on diamond, SiC and nitrides.", "warnings": ["Nothing tests how far the two crystals would react in time, or whether this interface could be grown. Other faces, endings or oxygen contents can give very different values."], "substrate": {"formula": "GeS", "space_group": "Pnma", "lattice_lengths_A": [10.519, 3.602, 4.409], "face": "(100)", "cells_in_the_ending": 1, "outer_planes_before_relaxing": "GeS, GeS at 2.5 Å", "on_the_relaxed_bare_face": "each element's outermost atom lies at a depth of 0.0 Å for Ge and 0.3 Å for S", "hse06_gap_eV": 1.69, "r2scan_rvv10_gap_without_spin_orbit_coupling_eV": 1.3, "spin_orbit_coupling_included": true, "bare_ionisation_energy_eV": 5.16, "bare_electron_affinity_eV": 3.47}, "film": {"formula": "Bi3Se4", "space_group": "R-3m", "lattice_lengths_A": [4.327, 4.327, 37.874], "face": "(0001)", "cells_in_the_ending": 1, "outer_planes_before_relaxing": "Se, Bi at 1.4 Å", "on_the_relaxed_bare_face": "each element's outermost atom lies at a depth of 0.0 Å for Se and 1.4 Å for Bi", "note": "The lattice lengths are the unstrained crystal's, and the bare levels the strained film's.", "bare_work_function_eV": 4.68}, "fit": "2 cells of Bi₃Se₄(0001) on 2 of GeS(100), with [1-210] along [001], in 31.8 Å² and 54 atoms; the film is strained by +1.9% and −3.9% in the plane and +1.9% along its normal", "values": {"electron_barrier_eV": 1.16, "hole_barrier_eV": 0.53, "work_of_separation_J_per_m2": 0.29, "shortest_distance_across_A": 3.51, "interface_dipole_eV": 0.05}, "standard_errors": {}, "definitions": {"electron_barrier_eV": "The substrate's conduction edge less the Fermi level.", "hole_barrier_eV": "The Fermi level less the substrate's valence edge.", "work_of_separation_J_per_m2": "The energy to part the interface into two relaxed slabs, with the film still strained.", "shortest_distance_across_A": "The shortest distance between an atom of the substrate and one of the film.", "interface_dipole_eV": "How far joining raises the film's levels against the substrate's, from where a common vacuum level puts them."}, "search": ["the learned potential PET-MAD, with D3's dispersion, relaxed 32 placings, and has a work of separation of 0.25 J/m² for this one", "GeS ends, before relaxing and in one cell of its face, in GeS, GeS at 2.5 Å", "Bi₃Se₄ ends, before relaxing and in one cell of its face, in Se, Bi at 1.4 Å"], "other_endings": [], "bonding": "shortest distance across 3.51 Å (Se–S, the film's atom first); contacts within 1.17 times their covalent radii and 0.7 Å of both atoms' shortest: none", "structure": {"cell_A": [[0.0, 4.409, 0.0], [-7.204, 0.0, 0.0], [0.0, 0.0, 50.4]], "symbols": "Ge S S Ge Ge S S Ge Ge S S Ge Ge S S Ge Ge S S Ge Ge S S Ge Ge S S Ge Ge S S Ge Ge S S Ge Ge S S Ge Se Bi Se Bi Se Bi Se Se Bi Se Bi Se Bi Se", "substrate_atoms": 40, "positions_from_the_learned_potential_A": [[-0.9, 2.65, 6.59], [-2.7, 4.25, 6.9], [-0.9, 2.06, 8.93], [-2.7, 0.46, 9.23], [-0.9, 3.83, 11.95], [-2.7, 2.24, 12.25], [-0.9, 0.03, 14.32], [-2.7, 1.63, 14.61], [-0.9, 2.78, 17.21], [-2.7, 4.38, 17.51], [-0.9, 2.17, 19.58], [-2.7, 0.58, 19.87], [-0.9, 3.83, 22.47], [-2.7, 2.24, 22.77], [-0.9, 0.03, 24.84], [-2.7, 1.63, 25.13], [-0.91, 2.68, 27.84], [-2.71, 4.27, 28.14], [-0.9, 2.08, 30.17], [-2.69, 0.46, 30.49], [-4.5, 2.65, 6.59], [-6.3, 4.25, 6.9], [-4.5, 2.06, 8.93], [-6.3, 0.46, 9.23], [-4.5, 3.83, 11.95], [-6.3, 2.24, 12.25], [-4.5, 0.03, 14.32], [-6.3, 1.63, 14.61], [-4.5, 2.78, 17.21], [-6.3, 4.38, 17.51], [-4.5, 2.17, 19.58], [-6.3, 0.58, 19.87], [-4.5, 3.83, 22.47], [-6.3, 2.24, 22.77], [-4.5, 0.03, 24.84], [-6.3, 1.63, 25.13], [-4.51, 2.66, 27.87], [-6.3, 4.27, 28.13], [-4.51, 2.05, 30.21], [-6.32, 0.45, 30.49], [-1.19, 1.42, 43.81], [-2.35, 3.63, 42.39], [-3.49, 1.43, 40.38], [-4.62, 3.64, 38.72], [-2.17, 3.65, 37.06], [-3.31, 1.44, 35.07], [-4.47, 3.67, 33.64], [-4.8, 3.63, 43.81], [-5.96, 1.43, 42.39], [-7.09, 3.64, 40.38], [-1.02, 1.43, 38.72], [-5.77, 1.42, 37.06], [-6.89, 3.64, 35.07], [-0.87, 1.41, 33.65]], "relaxed_positions_A": [[-0.9, 2.65, 6.59], [-2.7, 4.25, 6.9], [-0.9, 2.06, 8.93], [-2.7, 0.46, 9.23], [-0.9, 3.83, 11.95], [-2.7, 2.24, 12.25], [-0.9, 0.03, 14.32], [-2.7, 1.63, 14.61], [-0.9, 2.78, 17.21], [-2.7, 4.38, 17.51], [-0.9, 2.17, 19.58], [-2.7, 0.58, 19.87], [-0.9, 3.83, 22.47], [-2.7, 2.24, 22.77], [-0.9, 0.03, 24.84], [-2.7, 1.63, 25.13], [-0.91, 2.71, 27.81], [-2.71, 4.3, 28.12], [-0.91, 2.1, 30.15], [-2.7, 0.49, 30.47], [-4.5, 2.65, 6.59], [-6.3, 4.25, 6.9], [-4.5, 2.06, 8.93], [-6.3, 0.46, 9.23], [-4.5, 3.83, 11.95], [-6.3, 2.24, 12.25], [-4.5, 0.03, 14.32], [-6.3, 1.63, 14.61], [-4.5, 2.78, 17.21], [-6.3, 4.38, 17.51], [-4.5, 2.17, 19.58], [-6.3, 0.58, 19.87], [-4.5, 3.83, 22.47], [-6.3, 2.24, 22.77], [-4.5, 0.03, 24.84], [-6.3, 1.63, 25.13], [-4.51, 2.69, 27.85], [-6.3, 4.3, 28.12], [-4.51, 2.09, 30.2], [-6.32, 0.49, 30.46], [-1.15, 1.42, 43.72], [-2.32, 3.63, 42.3], [-3.45, 1.43, 40.28], [-4.58, 3.64, 38.62], [-2.19, 3.73, 36.95], [-3.25, 1.39, 35.01], [-4.48, 3.78, 33.55], [-4.76, 3.63, 43.72], [-5.92, 1.43, 42.3], [-7.05, 3.64, 40.28], [-0.98, 1.43, 38.62], [-5.79, 1.36, 36.96], [-6.83, 3.7, 35.01], [-0.88, 1.33, 33.57]], "largest_force_eV_per_A": 0.041}, "run_times": ["structure search with the learned potential PET-MAD and D3 (54 atoms): 79 s on 16 vCPUs (AMD EPYC).", "r²SCAN+rVV10 potentials and edges of a bulk crystal in our DFT code (8 atoms): 6 s on 16 vCPUs (Intel Xeon).", "HSE06 band edges of a bulk crystal in our DFT code (8 atoms): 6 s on 16 vCPUs (AMD EPYC).", "r²SCAN+rVV10 relaxation of a slab in our DFT code, 3 runs (14 to 54 atoms): 28 to 204 s each on 16 vCPUs (AMD EPYC, Intel Xeon).", "r²SCAN+rVV10 single point of a slab in our DFT code, 3 runs (14 to 54 atoms): 17 to 79 s each on 16 vCPUs (AMD EPYC)."]}